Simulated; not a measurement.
{"formula": "Ba4Re2O9(BO3)", "space_group": "Cm", "property": "orbital make-up of the electronic states", "method": {"name": "r²SCAN, with Löwdin's projections of the states", "program": "our DFT code", "known_error": "In our tests on 61 crystals, our DFT code and VASP agreed within 0.05 eV on a centre and 1 point on a share nine times in ten, but another choice of orbitals often changes a share by 10 to 60% of itself, and typically moves a centre by 0.1 eV, or by 0.3 for an early metal's d and 0.7 for a metal's p."}, "notes": ["Our DFT code projects the states on free atoms' orbitals, made orthogonal by Löwdin's method, and our own script averages over energy, so counts and shares are approximate.", "A shell's centre is the mean energy of the middle 80% of its filled states, over all its element's atoms, and its marks are the means around their 10% and 90% points. Its count includes its share of the bonds, so a formally empty shell has one too.", "What a shell has below the lowest energy that is counted, as in the 2s bands of N, O and F, is left out, so its count can be short.", "Energies are from the valence-band top, and states are counted down to −12 eV, or −17 for Ba 5p. A shell may have gaps between its marks, so its centre is a mean and needn't be a level. Weight in a distant band can pull a mark far out, and the centre too.", "The shares of the highest filled and the lowest empty state are means over any states that are degenerate with them. Those within 0.3 eV can differ, since a flatter band nearby can outweigh that state.", "The rest of the states lies in shells that aren't named, such as most elements' outer s, or in no orbital, as between the atoms. Most metals' empty p shells aren't projected on, so their neighbours' counts and shares take in part of that weight.", "The empty d shell of Ba is projected on for the shares, and not for the counts.", "The d shell of Ba is wide enough to take in part of the neighbours' states, so its weight in the filled states can be too high.", "These states are calculated without spin–orbit coupling, which would split Ba 5p and Re 5d.", "The remaining notes are on the crystal's structure and ground state.", "The magnetic orders were compared without spin–orbit coupling, which is strong on Re, and can change which is lowest.", "r²SCAN can choose the wrong magnetic order, or give one to a crystal that really has none."], "caution": "The crystal's structure or ground state is in some doubt; see the notes after the results.", "structure": {"cell": {"a": 10.413, "b": 5.721, "c": 9.966, "beta": 112.6}, "sites": [["Ba", "2a", 0, 0, 0], ["Ba", "2a", 0.1837, 0, 0.4861], ["Ba", "2a", 0.428, 0, 0.2567], ["Ba", "2a", 0.6223, 0, 0.7536], ["Re", "2a", 0.7196, 0, 0.1483], ["Re", "2a", 0.8945, 0, 0.6073], ["B", "2a", 0.3802, 0, 0.8341], ["O", "2a", 0.055, 0, 0.7608], ["O", "2a", 0.4675, 0, 0.979], ["O", "2a", 0.7058, 0, 0.5316], ["O", "2a", 0.8987, 0, 0.257], ["O", "4b", 0.1494, 0.2748, 0.2353], ["O", "4b", 0.2234, 0.2765, 0.0196], ["O", "4b", 0.3417, 0.2089, 0.7557], ["O", "4b", 0.4303, 0.2527, 0.5122]], "relaxed_in": "r²SCAN", "starting_structure": "a guess, made by putting other elements into another crystal's structure, and relaxing or resizing it with learned potentials"}, "values": {"filled_shells": {"Ba 5p": {"electrons_per_atom": 5.9, "centre_eV": -12.76, "lower_mark_eV": -13.3, "upper_mark_eV": -11.3}, "Re 5d": {"electrons_per_atom": 3.9, "centre_eV": -6.83, "lower_mark_eV": -7.5, "upper_mark_eV": -3.6}, "B 2p": {"electrons_per_atom": 1.0, "centre_eV": -5.74, "lower_mark_eV": -7.2, "upper_mark_eV": -4.3}, "O 2p": {"electrons_per_atom": 4.9, "centre_eV": -4.52, "lower_mark_eV": -7.2, "upper_mark_eV": -2.7}}, "shares_within_0.3_eV_of_the_valence_band_top_percent": {"Re 5d": 52, "O 2p": 41, "Ba 5d": 3, "the rest": 4}, "shares_within_0.3_eV_of_the_conduction_band_bottom_percent": {"Re 5d": 53, "O 2p": 35, "Ba 5d": 8, "the rest": 4}, "shares_of_the_highest_filled_state_percent": {"Re 5d": 51, "O 2p": 43, "Ba 5d": 3, "the rest": 3}, "shares_of_the_lowest_empty_state_percent": {"Re 5d": 54, "O 2p": 29, "Ba 5d": 12, "the rest": 5}}, "ground_state": {"method": "r²SCAN", "program": "our DFT code", "energy_above_hull_meV_per_atom": 0, "magnetic_order": "antiferromagnetic"}, "notes_on_the_results": {"notes": ["The highest energy at which Ba 5p holds most of the states is −12.15 eV, and the next band begins 3.90 eV above that.", "The remaining notes are on the crystal's structure and ground state.", "Without a U, the gap in r²SCAN of a compound with moments on an open d shell can be several times too narrow."]}, "run_times": {"this_property": ["Our DFT code, r²SCAN single point with density of states, 2 runs (38 atoms, 60 k-points, 360-point k-mesh for the density of states, spin-polarised): 26 to 39 min each on 16 vCPUs (Intel Xeon).", "Of these, the runs added for the analysis of the shells (methods run: r²SCAN) used 7.0 vCPU-hours.", "Of these, the runs added for the analysis of the band edges (methods run: r²SCAN) used 10 vCPU-hours.", "A calculation may also rest on runs that weren't added for it."]}}